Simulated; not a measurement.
{"formula": "PbHfF6", "space_group": "Cmme", "property": "elastic stiffness", "method": {"name": "r²SCAN, from the stresses under small strains with the atoms relaxed, at 0 K", "program": "dft", "known_error": "In our tests of r²SCAN on semiconductors and insulators without moments, the bulk modulus was typically 6% from the measured one (167 crystals), and the shear modulus 4%, mostly too high (57)."}, "notes": ["The values leave out spin–orbit coupling.", "The remaining notes are on the crystal's structure and ground state.", "The gap of a halide in r²SCAN is typically 25 to 35% too narrow, by our tests.", "With spin–orbit coupling a gap in r²SCAN is usually too narrow, so it needn't be nearer the real one than the gap without."], "caution": "Some of these results are doubtful; see the notes after them.", "structure": {"cell": {"a": 7.497, "b": 11.19, "c": 5.331}, "sites": [["Pb", "4g", 0, 0.25, 0.4684], ["Hf", "4a", 0.25, 0, 0], ["F", "8m", 0, 0.0698, 0.16], ["F", "16o", 0.1874, 0.1276, 0.7448]], "relaxed_in": "r²SCAN", "starting_structure": "a guess, made by putting other elements into another crystal's structure, and relaxing or resizing it with learned potentials"}, "values": {"bulk_modulus_GPa": null, "shear_modulus_GPa": null, "young_modulus_GPa": null, "poisson_ratio": null, "elastically_stable": null, "elastic_constants_GPa": null, "density_g_per_cm3": 7.42}, "ground_state": {"method": "r²SCAN", "program": "dft", "energy_above_hull_meV_per_atom": 0, "magnetic_order": "none"}, "notes_on_the_results": {"notes": ["A strain of about 1% moves atoms by up to 0.22 Å, too far for the stresses to be taken as linear in it, so there are no reliable elastic constants. The crystal is very soft along that motion, or unstable. Atoms of the site F2, counting that element's sites in the structure's order, move furthest, one of them roughly along [012], under the strain ε₁ = −1%, ε₄ = −1.5% (x along a and y in the plane of a and b).", "A linear fit to the stresses all the same gives, in GPa, C₁₁ = 180, C₁₂ = 45.6, C₁₃ = 23.3, C₂₂ = 140, C₂₃ = 88.3, C₃₃ = 88.7, C₄₄ = 54.6, C₅₅ = 17.0, C₆₆ = 9.5 (atoms relaxed under strains of about 1%, x along a and y in the plane of a and b). Hill's mean of those gives a bulk modulus of 74.5 GPa and a shear modulus of 25.2 GPa. These numbers may be far off, and don't count as results."]}, "run_times": {"this_property": ["r²SCAN relaxation in a fixed cell for the elastic constants, 6 runs (16 atoms, 90 k-points): from 11 s to 29 s (both of those: 5 steps) on 16 vCPUs, summing to 2.0 min."]}}